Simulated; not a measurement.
{"series": "O replaced by S (2/3 for each (1×1) cell), on bare (-111) faces of the class: oxide", "what_changes": "the material, and with it the slab's cell and thickness", "about": "These values are gathered from the members' own records, and the series may have further members that aren't given here. A pair of members is compared in the methods that have both. The methods disagree on it if two put it in opposite orders, each by more than any stated margin, and it's otherwise too close to tell if one is within that margin. Signs are counted likewise. A percentage is null where the mean size is within the margin. Agreement between methods doesn't show that they're right.", "quantities": [{"quantity": "the mean energy of O(surface) + H₂S(g) → S(surface) + H₂O(g), in eV", "methods_and_checks": ["r²SCAN+rVV10, on the lowest structures that a search on learned potentials and DFT's relaxations found. A mean or a change counts from the starting surface. RPBE, rev-vdW-DF2 and HSE06 are single points on the r²SCAN+rVV10 structures and lattice, and of those only rev-vdW-DF2 has dispersion. The cell keeps the untreated lattice, so a modified layer can be strained. Energies have no zero-point, thermal or spin–orbit terms, and none is a barrier. These values haven't been checked against measurements."], "members": [{"member": "bare monoclinic HfO₂(-111), at 1.5 per nm²", "note": "The added atoms lie on the surface, and break none of its back bonds.", "r²SCAN+rVV10": -0.4, "RPBE": -0.2, "rev-vdW-DF2": -0.27, "HSE06": -0.43}, {"member": "bare monoclinic ZrO₂(-111), at 1.5 per nm²", "note": "The added atoms lie on the surface, and break none of its back bonds.", "r²SCAN+rVV10": -0.4, "RPBE": -0.22, "rev-vdW-DF2": -0.29, "HSE06": -0.47}], "agreement": {"margin": 0.03, "all methods": {"on_each_member's_sign": {"agree": 2, "disagree": 0}, "on_each_pair's_order": {"agree": 0, "disagree": 0, "too_close_to_tell": 1}}, "RPBE against r²SCAN+rVV10": {"on_each_member's_sign": {"agree": 2, "disagree": 0}, "on_each_pair's_order": {"agree": 0, "disagree": 0, "too_close_to_tell": 1}, "mean_difference": 0.19, "mean_absolute_difference_as_percent_of_the_mean_size": 47.5, "mean_absolute_difference_in_changes_between_members_as_percent_of_their_mean_size": null}, "rev-vdW-DF2 against r²SCAN+rVV10": {"on_each_member's_sign": {"agree": 2, "disagree": 0}, "on_each_pair's_order": {"agree": 0, "disagree": 0, "too_close_to_tell": 1}, "mean_difference": 0.12, "mean_absolute_difference_as_percent_of_the_mean_size": 30.0, "mean_absolute_difference_in_changes_between_members_as_percent_of_their_mean_size": null}, "HSE06 against r²SCAN+rVV10": {"on_each_member's_sign": {"agree": 2, "disagree": 0}, "on_each_pair's_order": {"agree": 0, "disagree": 0, "too_close_to_tell": 1}, "mean_difference": -0.05, "mean_absolute_difference_as_percent_of_the_mean_size": 12.5, "mean_absolute_difference_in_changes_between_members_as_percent_of_their_mean_size": null}}}, {"quantity": "the rise of the vacuum level over the slab's inside, in eV", "methods_and_checks": ["r²SCAN+rVV10, on the lowest structures that a search on learned potentials and DFT's relaxations found. A mean or a change counts from the starting surface. RPBE, rev-vdW-DF2 and HSE06 are single points on the r²SCAN+rVV10 structures and lattice, and of those only rev-vdW-DF2 has dispersion. The cell keeps the untreated lattice, so a modified layer can be strained. Energies have no zero-point, thermal or spin–orbit terms, and none is a barrier. These values haven't been checked against measurements."], "members": [{"member": "bare monoclinic HfO₂(-111), at 1.5 per nm²", "r²SCAN+rVV10": 0.48, "RPBE": 0.48, "rev-vdW-DF2": 0.43, "HSE06": 0.5}, {"member": "bare monoclinic ZrO₂(-111), at 1.5 per nm²", "r²SCAN+rVV10": 0.51, "RPBE": 0.5, "rev-vdW-DF2": 0.46, "HSE06": 0.52}], "agreement": {"margin": 0.03, "all methods": {"on_each_member's_sign": {"agree": 2, "disagree": 0}, "on_each_pair's_order": {"agree": 0, "disagree": 0, "too_close_to_tell": 1}}, "RPBE against r²SCAN+rVV10": {"on_each_member's_sign": {"agree": 2, "disagree": 0}, "on_each_pair's_order": {"agree": 0, "disagree": 0, "too_close_to_tell": 1}, "mean_difference": -0.005, "mean_absolute_difference_as_percent_of_the_mean_size": 1.0, "mean_absolute_difference_in_changes_between_members_as_percent_of_their_mean_size": 33.3}, "rev-vdW-DF2 against r²SCAN+rVV10": {"on_each_member's_sign": {"agree": 2, "disagree": 0}, "on_each_pair's_order": {"agree": 0, "disagree": 0, "too_close_to_tell": 1}, "mean_difference": -0.05, "mean_absolute_difference_as_percent_of_the_mean_size": 10.1, "mean_absolute_difference_in_changes_between_members_as_percent_of_their_mean_size": 0.0}, "HSE06 against r²SCAN+rVV10": {"on_each_member's_sign": {"agree": 2, "disagree": 0}, "on_each_pair's_order": {"agree": 0, "disagree": 0, "too_close_to_tell": 1}, "mean_difference": 0.015, "mean_absolute_difference_as_percent_of_the_mean_size": 3.0, "mean_absolute_difference_in_changes_between_members_as_percent_of_their_mean_size": 33.3}}}]}